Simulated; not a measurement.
{"formula": "Ni3Au5", "space_group": "Cmmm", "property": "magnetic ground state among collinear orders", "method": {"name": "r²SCAN", "program": "dft", "known_error": "On metals of V to Ni other than oxides and halides in our tests, it told rightly whether a magnet has a net moment or is an antiferromagnet in 82 of 96, made strong magnets' net moments 14% too large on average, and gave moments to 13 of 22 that have no magnetic order. Its competing phases and elements may have used any of our builds. Put on one zero, their energies agreed within 0.13 meV per atom in nine of ten, but about one magnetic run in fifty ended in another state."}, "notes": ["The moments are spins alone, and a site's is that within a sphere whose radius is about 0.4 of its atom's shortest bond.", "A label such as Ni1 counts that element's sites, in the structure's order.", "The values with spin–orbit coupling rest on a further run, with no atom moved and the spins started along c. All the others leave it out.", "Plain r²SCAN's moments in the antiferromagnetic metals that we tested were about right where the measured ones are large, but 1 to 2 μB too high where those are about 2 μB or less. Plain r²SCAN also gives moments, small or large, to many metals that have no magnetic order."], "caution": "Some of these results are doubtful; see the notes after them.", "values": {"magnetic_order": "antiferromagnetic", "kind_of_order_is_decided_in_this_method": true, "net_moment_μB_per_formula_unit": 0.0, "site_moments_μB": {"Ni1": [0.7, -0.7], "Ni2": [0.65, -0.65]}, "with_spin_orbit": {"sizes_of_spin_moments_μB": {"Ni": 0.66}}, "without_it_on_the_same_k_points": {"sizes_of_spin_moments_μB": {"Ni": 0.68}}, "list_of_orders": [{"order": "the ground state's order (spins opposed in half of the Ni1–Ni2 pairs at 2.88 Å, all of the Ni2–Ni2 pairs at 3.68 Å, all of the Ni1–Ni1 pairs at 3.99 Å and all of the Ni2–Ni2 pairs at 4.00 Å)", "energy_meV_per_magnetic_atom": -9.8}, {"order": "spins opposed in half of the Ni1–Ni2 pairs at 2.88 Å, half of the Ni2–Ni2 pairs at 3.68 Å, all of the Ni1–Ni1 pairs at 3.99 Å and 2/3 of the Ni2–Ni2 pairs at 4.00 Å", "energy_meV_per_magnetic_atom": -0.1}, {"order": "parallel spins", "energy_meV_per_magnetic_atom": 0}, {"order": "spins opposed in all of the Ni1–Ni2 pairs at 2.88 Å, half of the Ni2–Ni2 pairs at 3.68 Å, none of the Ni1–Ni1 pairs at 3.99 Å and 1/3 of the Ni2–Ni2 pairs at 4.00 Å (0.5 μB on Ni)", "energy_meV_per_magnetic_atom": 14.3}]}, "structure": {"cell": {"a": 7.452, "b": 8.089, "c": 3.984}, "sites": [["Ni", "2a", 0, 0, 0], ["Ni", "4j", 0, 0.2536, 0.5], ["Au", "2b", 0.5, 0, 0], ["Au", "4e", 0.25, 0.25, 0], ["Au", "4h", 0.2266, 0, 0.5]], "relaxed_in": "r²SCAN", "starting_structure": "a guess, made by putting other elements into a known structure and scaling its cell"}, "ground_state": {"method": "r²SCAN", "program": "dft", "energy_above_hull_meV_per_atom": 129}, "notes_on_the_results": {"notes": ["By their coarse meshes of k-points, the list's energies can be several meV off.", "Spins are opposed in half of the Ni1–Ni2 pairs at 2.86 Å and in all of the Ni2–Ni2 pairs at 3.73 Å.", "This is the lowest state found from 14 collinear starts. The list's distances and energies, per Ni, are from rougher runs with fewer k-points, on the structure relaxed from parallel spins. With the two compared states relaxed and with the full k-points, this state lies 11.6 meV per Ni below parallel spins. The list leaves out further states, from +2.0 up.", "In its magnetic order, a distortion strains the crystal by up to 1.0% and shifts atoms by up to 0.01 Å, which is averaged out in the structure that is given."]}}